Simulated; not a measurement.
{"material": "I-42d ZnCN₂(100) on I4/mcm KN₃(112)", "family": "junctions of semiconductors and insulators", "design": {"substrate": "KN3", "film": "ZnCN2", "fit": 1}, "method": "One abrupt interface between two stoichiometric slabs in vacuum, at 0 K, with the film strained to the substrate. Indices are on the axes of each space group's standard setting. Each crystal was relaxed beforehand in r²SCAN+rVV10 in VASP. The learned potential PET-MAD ranked its faces and endings, and with D3 chose the arrangement, and but for magnetic metals and some other magnets set the film's thinning and inner displacements and each slab's far face, which DFT holds as they are. r²SCAN+rVV10 in our DFT code (PAW, 480 eV, dipole correction) relaxed up to 6 Å on each side of the interface, and the same atoms of each slab alone, for up to three pairs of endings. The values are those of the pair with the highest work of separation less the cost of its two cuts, which is the potential's less what the bare slabs gain in DFT. Band edges are those of the unstrained bulk crystals in HSE06, plus any spin–orbit shift from r²SCAN in VASP, lined up by the atoms' potentials in each slab's middle, and followed to the interface along any field there.", "check_against_measurements": {"summary": "The valence offsets were compared with published measurements on 103 pairs, whatever face was measured, and the conduction offsets on 40, many of them derived from measured gaps. They were 0.91 and 0.93 eV off (root mean square). Half of the valence offsets were within 0.38 eV, but 19 missed by over 1 eV, and the worst by 3.9 eV. Sorted afterwards, those with a face that is said to be made neutral by a partly filled plane, or with a warning of a field, did no better than predicting no change, and those with a gap of over 6 eV were about 1.2 eV off. The work and the dipole are unchecked. About a fifth of the library was added after this comparison: most of its magnets, ordered alloys and semimetals, every crystal of over 24 atoms, and those with Pr, Nd or a noble gas.", "properties": {"valence offset": {"bar": "missed, with a mean error in a change of 0.92 eV, against a bar of 0.35 and 1.76 for predicting no change", "least_change_taken_as_resolved": "0.95 eV"}, "conduction offset": {"bar": "missed, with a mean error in a change of 0.70 eV, against a bar of 0.35 and 1.42 for predicting no change", "least_change_taken_as_resolved": "0.95 eV"}}}, "known_limit": "Our DFT code often warns that a k-mesh, which is shifted off Γ, lacks the crystal's symmetry. For 107 bulk crystals with that warning, the HSE06 gaps were within 0.1 eV of VASP's. Its effect on the slabs is untested.", "warnings": ["Nothing tests how far the two crystals would react in time, or whether this interface could be grown. Other faces, endings or oxygen contents can give very different values."], "substrate": {"formula": "KN3", "space_group": "I4/mcm", "lattice_lengths_A": [6.058, 6.058, 6.907], "face": "(112)", "cells_in_the_ending": 1, "outer_planes_before_relaxing": "N, K₂N₄ at 0.7 Å, N at 1.5 Å, N at 2.7 Å", "on_the_relaxed_bare_face": "each element's outermost atom lies at a depth of 0.0 Å for N and 0.6 Å for K", "hse06_gap_eV": 5.52, "r2scan_rvv10_gap_without_spin_orbit_coupling_eV": 4.62, "spin_orbit_coupling_included": false, "bare_ionisation_energy_eV": 5.5, "bare_electron_affinity_eV": -0.02}, "film": {"formula": "ZnCN2", "space_group": "I-42d", "lattice_lengths_A": [8.693, 8.693, 5.449], "face": "(100)", "cells_in_the_ending": 1, "outer_planes_before_relaxing": "Zn, CN₂ at 1.0 Å, N₂ at 2.1 Å, Zn₂C₂ at 2.6 Å", "on_the_relaxed_bare_face": "each element's outermost atom lies at a depth of 0.0 Å for C, 0.0 Å for N and 0.2 Å for Zn", "note": "The lattice lengths are the unstrained crystal's, and the bare levels the strained film's.", "hse06_gap_eV": 4.92, "r2scan_rvv10_gap_without_spin_orbit_coupling_eV": 3.79, "spin_orbit_coupling_included": true, "bare_ionisation_energy_eV": 6.76, "bare_electron_affinity_eV": 1.84}, "fit": "1 cell of ZnCN₂(100) on 1 of KN₃(112), with [001] along [11-1], in 47.1 Å² and 136 atoms; the film is strained by +1.0% and −1.4% in the plane and +0.0% along its normal", "values": {"valence_offset_eV": 0.05, "conduction_offset_eV": -0.55, "work_of_separation_J_per_m2": 0.56, "shortest_distance_across_A": 2.07, "interface_dipole_eV": 1.3, "alignment": "between types I and II, as the two valence edges are nearly level"}, "standard_errors": {}, "definitions": {"valence_offset_eV": "The film's valence edge less the substrate's.", "conduction_offset_eV": "The film's conduction edge less the substrate's.", "work_of_separation_J_per_m2": "The energy to part the interface into two relaxed slabs, with the film still strained.", "shortest_distance_across_A": "The shortest distance between an atom of the substrate and one of the film.", "interface_dipole_eV": "How far joining raises the film's levels against the substrate's, from where a common vacuum level puts them."}, "search": ["the learned potential PET-MAD, with D3's dispersion, relaxed 30 placings of 2 pairs of endings, and has a work of separation of 0.51 J/m² for this one", "KN₃ ends, before relaxing and in one cell of its face, in N, K₂N₄ at 0.7 Å, N at 1.5 Å, N at 2.7 Å", "ZnCN₂ ends, before relaxing and in one cell of its face, in Zn, CN₂ at 1.0 Å, N₂ at 2.1 Å, Zn₂C₂ at 2.6 Å"], "other_endings": ["in the same DFT with ZnCN₂ ending in N, ZnC at 0.5 Å, N at 1.0 Å, ZnCN₂ at 2.1 Å (the cut goes through a plane of Zn₂C₂, and leaves it partly filled, with ZnC), which ranks 0.09 J/m² behind: valence offset −0.67 eV, conduction offset −1.27 eV, dipole +1.10 eV and work of separation 0.46 J/m², with a bare ionisation energy of 7.27 eV for ZnCN₂ and Zn–N nearest across (its joined cell's furthest atom, of Zn, moved 0.63 Å)"], "bonding": "shortest distance across 2.07 Å (Zn–N, the film's atom first); contacts within 1.17 times their covalent radii and 0.7 Å of both atoms' shortest: Zn–N 2.1 per nm² at 2.07 Å, N–K 4.2 per nm² at 2.86–3.09 Å, C–K 4.2 per nm² at 2.93–3.06 Å", "structure": {"cell_A": [[5.503, 0.0, 0.0], [0.0, 8.568, 0.0], [0.0, 0.0, 53.76]], "symbols": "N K K N N N N N N K K N N N N N N K K N N N N N N K K N N N N N N K K N N N N N N K K N N N N N N K K N N N N N Zn C N N N N Zn Zn C C N N N N C Zn Zn C N N N N Zn Zn C C N N N N C Zn Zn C N N N N Zn Zn C C N N N N C Zn Zn C N N N N Zn Zn C C N N N N C Zn Zn C N N N N Zn Zn C C N N N N C Zn", "substrate_atoms": 56, "positions_from_the_learned_potential_A": [[0.66, 6.43, 6.94], [2.35, 8.49, 7.51], [2.35, 4.36, 7.51], [5.17, 6.43, 7.56], [5.14, 2.14, 7.54], [5.13, 0.97, 7.55], [5.14, 3.32, 7.54], [4.17, 6.43, 8.18], [2.66, 2.14, 9.34], [4.56, 4.3, 10.18], [4.55, 8.56, 10.19], [1.78, 2.14, 10.12], [1.81, 6.42, 10.19], [1.81, 5.25, 10.2], [1.8, 7.6, 10.19], [0.9, 2.14, 10.91], [4.92, 6.43, 12.15], [1.25, -0.0, 12.89], [1.25, 4.28, 12.89], [4.0, 6.43, 12.89], [4.0, 2.14, 12.89], [4.0, 0.96, 12.89], [4.0, 3.32, 12.89], [3.08, 6.43, 13.63], [1.59, 2.14, 14.84], [3.42, 4.28, 15.58], [3.42, -0.0, 15.58], [0.67, 2.14, 15.58], [0.67, 6.43, 15.58], [0.67, 5.24, 15.58], [0.67, 7.61, 15.58], [5.25, 2.14, 16.32], [3.76, 6.43, 17.53], [0.08, -0.0, 18.27], [0.08, 4.28, 18.27], [2.84, 6.43, 18.27], [2.84, 2.14, 18.27], [2.84, 0.96, 18.27], [2.84, 3.32, 18.27], [1.92, 6.43, 19.01], [0.43, 2.13, 20.32], [2.26, 4.3, 20.92], [2.33, 0.03, 21.02], [5.03, 2.11, 21.07], [5.05, 6.44, 20.94], [5.02, 5.26, 20.91], [5.08, 7.61, 20.97], [4.12, 2.1, 21.81], [2.72, 6.51, 22.87], [4.48, 8.35, 24.43], [4.44, 4.29, 23.44], [1.7, 6.41, 23.45], [1.69, 2.25, 23.91], [1.67, 1.09, 23.83], [1.71, 3.44, 23.94], [0.7, 6.26, 24.03], [3.81, 5.21, 46.65], [1.05, 5.21, 46.82], [0.05, 4.51, 46.8], [2.06, 5.9, 46.79], [3.42, 3.23, 45.63], [4.19, 7.18, 45.63], [5.24, 3.42, 44.99], [2.36, 7.0, 44.99], [5.21, 7.57, 45.1], [2.4, 2.83, 45.1], [0.76, 7.95, 44.59], [1.34, 2.45, 44.6], [2.66, 5.64, 43.48], [4.94, 4.77, 43.48], [3.8, 5.2, 43.43], [1.05, 0.92, 43.37], [1.05, 5.2, 42.44], [3.8, 0.92, 42.4], [2.69, 0.43, 42.36], [4.92, 1.41, 42.36], [0.81, 6.76, 41.21], [1.3, 3.64, 41.21], [2.43, 7.81, 40.75], [5.18, 2.6, 40.74], [2.43, 3.6, 40.74], [5.18, 6.8, 40.75], [3.56, 3.64, 40.27], [4.05, 6.76, 40.28], [5.4, 1.32, 39.18], [2.21, 0.51, 39.19], [1.06, 0.92, 39.13], [3.81, 5.21, 39.02], [3.8, 0.92, 38.13], [1.05, 5.21, 38.01], [5.4, 4.8, 37.96], [2.21, 5.6, 37.95], [3.57, 2.48, 36.86], [4.05, 7.92, 36.86], [5.18, 3.53, 36.4], [2.43, 6.88, 36.4], [5.18, 7.88, 36.4], [2.43, 2.52, 36.4], [0.81, 7.92, 35.92], [1.29, 2.48, 35.94], [2.65, 5.61, 34.84], [4.96, 4.8, 34.84], [3.81, 5.2, 34.78], [1.05, 0.92, 34.67], [1.05, 5.2, 33.78], [3.8, 0.92, 33.66], [2.65, 0.52, 33.61], [4.96, 1.32, 33.6], [0.81, 6.76, 32.51], [1.3, 3.64, 32.52], [2.43, 7.81, 32.05], [5.18, 2.6, 32.05], [2.43, 3.6, 32.05], [5.18, 6.8, 32.05], [3.56, 3.64, 31.58], [4.05, 6.76, 31.59], [5.44, 1.4, 30.44], [2.19, 0.45, 30.47], [1.06, 0.92, 30.42], [3.82, 5.21, 30.34], [3.81, 0.85, 29.44], [1.09, 5.21, 29.37], [5.46, 4.74, 29.37], [2.22, 5.67, 29.29], [3.59, 2.43, 28.24], [4.05, 7.96, 28.14], [5.25, 3.37, 27.93], [2.45, 6.96, 27.73], [5.2, 7.83, 27.69], [2.53, 2.7, 27.69], [0.8, 7.77, 27.21], [1.49, 2.97, 27.12], [2.84, 5.72, 26.13], [4.96, 4.52, 26.21], [3.92, 5.15, 26.18], [1.35, 4.51, 25.7]], "relaxed_positions_A": [[0.66, 6.43, 6.94], [2.35, 8.49, 7.51], [2.35, 4.36, 7.51], [5.17, 6.43, 7.56], [5.14, 2.14, 7.54], [5.13, 0.97, 7.55], [5.14, 3.32, 7.54], [4.17, 6.43, 8.18], [2.66, 2.14, 9.34], [4.56, 4.3, 10.18], [4.55, 8.56, 10.19], [1.78, 2.14, 10.12], [1.81, 6.42, 10.19], [1.81, 5.25, 10.2], [1.8, 7.6, 10.19], [0.9, 2.14, 10.91], [4.92, 6.43, 12.15], [1.25, 0.0, 12.89], [1.25, 4.28, 12.89], [4.0, 6.43, 12.89], [4.0, 2.14, 12.89], [4.0, 0.96, 12.89], [4.0, 3.32, 12.89], [3.08, 6.43, 13.63], [1.59, 2.14, 14.84], [3.42, 4.28, 15.58], [3.42, 0.0, 15.58], [0.67, 2.14, 15.58], [0.67, 6.43, 15.58], [0.67, 5.24, 15.58], [0.67, 7.61, 15.58], [5.25, 2.14, 16.32], [3.76, 6.43, 17.53], [0.08, 0.0, 18.27], [0.08, 4.28, 18.27], [2.84, 6.43, 18.27], [2.84, 2.14, 18.27], [2.84, 0.96, 18.27], [2.84, 3.32, 18.27], [1.92, 6.43, 19.01], [0.42, 2.14, 20.29], [2.23, 4.31, 20.9], [2.31, 0.05, 21.04], [4.99, 2.15, 21.0], [5.02, 6.46, 20.9], [4.99, 5.27, 20.88], [5.05, 7.63, 20.91], [4.05, 2.16, 21.72], [2.68, 6.52, 22.87], [4.42, 8.25, 24.78], [4.4, 4.3, 23.39], [1.67, 6.41, 23.46], [1.66, 2.24, 23.93], [1.64, 1.08, 23.9], [1.68, 3.44, 23.92], [0.67, 6.26, 24.07], [3.8, 5.2, 46.65], [1.05, 5.2, 46.82], [0.05, 4.5, 46.8], [2.05, 5.89, 46.8], [3.41, 3.22, 45.63], [4.19, 7.17, 45.63], [5.24, 3.4, 45.0], [2.36, 6.98, 44.99], [5.2, 7.56, 45.1], [2.39, 2.82, 45.1], [0.75, 7.94, 44.59], [1.34, 2.44, 44.6], [2.66, 5.63, 43.48], [4.94, 4.76, 43.48], [3.8, 5.19, 43.44], [1.05, 0.91, 43.37], [1.05, 5.19, 42.44], [3.8, 0.91, 42.4], [2.68, 0.42, 42.36], [4.92, 1.4, 42.36], [0.81, 6.75, 41.21], [1.29, 3.63, 41.21], [2.42, 7.8, 40.75], [5.18, 2.59, 40.75], [2.43, 3.59, 40.74], [5.18, 6.79, 40.75], [3.56, 3.63, 40.27], [4.04, 6.75, 40.29], [5.4, 1.31, 39.19], [2.2, 0.5, 39.19], [1.05, 0.91, 39.13], [3.8, 5.19, 39.02], [3.8, 0.91, 38.13], [1.05, 5.19, 38.01], [5.4, 4.79, 37.96], [2.2, 5.59, 37.95], [3.56, 2.47, 36.86], [4.04, 7.91, 36.87], [5.18, 3.52, 36.4], [2.43, 6.87, 36.4], [5.18, 7.87, 36.4], [2.43, 2.51, 36.4], [0.81, 7.91, 35.93], [1.29, 2.47, 35.94], [2.65, 5.6, 34.84], [4.96, 4.79, 34.84], [3.8, 5.19, 34.78], [1.05, 0.91, 34.67], [1.05, 5.19, 33.78], [3.8, 0.91, 33.66], [2.65, 0.51, 33.61], [4.96, 1.31, 33.61], [0.81, 6.75, 32.52], [1.29, 3.63, 32.52], [2.42, 7.8, 32.05], [5.18, 2.59, 32.05], [2.43, 3.59, 32.05], [5.18, 6.79, 32.05], [3.56, 3.63, 31.58], [4.04, 6.75, 31.59], [5.43, 1.39, 30.43], [2.17, 0.43, 30.46], [1.05, 0.91, 30.4], [3.81, 5.2, 30.33], [3.8, 0.82, 29.43], [1.08, 5.18, 29.37], [5.45, 4.7, 29.37], [2.21, 5.64, 29.29], [3.61, 2.37, 28.16], [4.07, 7.88, 28.17], [5.26, 3.35, 27.91], [2.44, 6.93, 27.73], [5.22, 7.8, 27.7], [2.54, 2.65, 27.63], [0.8, 7.79, 27.19], [1.49, 2.92, 27.07], [2.82, 5.72, 26.11], [4.93, 4.49, 26.2], [3.9, 5.13, 26.16], [1.31, 4.54, 25.63]], "largest_force_eV_per_A": 0.038}, "run_times": ["structure search with the learned potential PET-MAD and D3 (136 atoms): 426 s on 16 vCPUs (AMD EPYC).", "r²SCAN+rVV10 potentials and edges of a bulk crystal in our DFT code, 2 runs (8 to 16 atoms): 4 to 10 s each on 16 vCPUs (AMD EPYC).", "HSE06 band edges of a bulk crystal in our DFT code, 2 runs (8 to 16 atoms): 11 to 15 s each on 16 vCPUs (AMD EPYC).", "r²SCAN+rVV10 relaxation of a slab in our DFT code, 5 runs (56 to 136 atoms): 52 to 374 s each on 16 vCPUs (Intel Xeon).", "r²SCAN+rVV10 single point of a slab in our DFT code, 5 runs (56 to 136 atoms): 16 to 152 s each on 16 vCPUs (AMD EPYC, Intel Xeon)."]}